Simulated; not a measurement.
{"formula": "VNiRh2", "space_group": "R-3m", "property": "magnetic ground state among collinear orders", "method": {"name": "r²SCAN", "program": "dft", "known_error": "On metals of V to Ni other than oxides and halides in our tests, it told rightly whether a magnet has a net moment or is an antiferromagnet in 82 of 96, made strong magnets' net moments 14% too large on average, and gave moments to 13 of 22 that have no magnetic order. Its competing phases and elements may have used any of our builds. Put on one zero, their energies agreed within 0.13 meV per atom in nine of ten, but about one magnetic run in fifty ended in another state."}, "notes": ["The moments are spins alone, and a site's is that within a sphere whose radius is about 0.4 of its atom's shortest bond.", "A label such as V1 counts that element's sites, in the structure's order.", "Moments that are too large can reverse the polarisation's sign, as they do in iron.", "In our tests r²SCAN made most magnetic metals' net moments too large, a few by over half. A weak moment can be several times too large, and even a large one may not be real."], "caution": "Some of these results are doubtful; see the notes after them.", "structure": {"cell": {"a": 5.304, "c": 18.864}, "sites": [["V", "3a", 0, 0, 0], ["V", "6c", 0, 0, 0.2176], ["Ni", "9e", 0.5, 0, 0], ["Rh", "18h", 0.1657, 0.8343, 0.5586]], "relaxed_in": "r²SCAN", "starting_structure": "a guess, made by putting other elements into another crystal's structure, and relaxing or resizing it with learned potentials"}, "values": {"magnetic_order": "ferrimagnetic", "kind_of_order_is_decided_in_this_method": false, "net_moment_μB_per_formula_unit": 0.5, "magnetisation_T": 0.11, "site_moments_μB": {"V1": -0.11, "V2": -0.26, "Ni": 0.5, "Rh": 0.14}, "spin_polarisation_at_fermi_level_percent": -11, "list_of_orders": [{"order": "the ground state's order (spins opposed in all of the Ni–V2 pairs at 2.67 Å and none of the V2–V2 pairs at 3.62 Å)", "energy_meV_per_magnetic_atom": 0}, {"order": "spins opposed in all of the Ni–V2 pairs at 2.67 Å and all of the V2–V2 pairs at 3.62 Å", "energy_meV_per_magnetic_atom": 3.2}, {"order": "no moments", "energy_meV_per_magnetic_atom": 9.3}]}, "ground_state": {"method": "r²SCAN", "program": "dft", "energy_above_hull_meV_per_atom": 20}, "notes_on_the_results": {"notes": ["By their coarse meshes of k-points, the list's energies can be several meV off.", "The polarisation is averaged over about 0.1 eV, and is negative since it favours the minority spin.", "The magnetic order is undecided, since the lowest states are too close to rank with confidence. One of them has opposed spins and no net moment, and the values are for another. Spins are opposed in all of the Ni–V2 pairs at 2.67 Å and in none of the V2–V2 pairs at 3.62 Å. DFT often gives a metal weak moments that the real one lacks, so this one's may not be real.", "This is the lowest state found from 11 collinear starts. The list's distances and energies, per magnetic atom, are from rougher runs with fewer k-points, on the structure relaxed from parallel spins. Some spins of a parallel start turned over by themselves, so there is no relaxed parallel state to compare with. The atoms that count as magnetic here are 2/3 of the V and all of the Ni."]}}